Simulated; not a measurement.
{"formula": "Sr(AsF6)(BF4)", "space_group": "Pnma", "property": "relaxed structure and formation energy", "method": {"name": "r²SCAN", "program": "dft", "known_error": "On oxides and halides in our tests, it missed measured formation enthalpies by 0.07 eV per atom and volumes by 1% on average. Its competing phases and elements may have used any of our builds. Put on one zero, their energies agreed within 0.13 meV per atom in nine of ten, but about one magnetic run in fifty ended in another state."}, "notes": ["A learned potential took the relaxation's first steps, and DFT finished it. No distortion of lower symmetry was looked for, except any that an order of spins or orbitals brings, so the crystal may be unstable against one.", "The hull is built from a list of measured and predicted phases of these elements, in the same method. Most of those were relaxed by a learned potential and then loosely by DFT, which in a few left the potential's cell as it was.", "A label such as F1 counts that element's sites, in the structure's order.", "Our list of phases has no other structure of this formula, so none was compared.", "The gap of a halide in r²SCAN is typically 25 to 35% too narrow, by our tests."], "structure": {"cell": {"a": 10.193, "b": 6.051, "c": 11.498}, "sites": [["Sr", "4c", 0.2354, 0.25, 0.1131], ["B", "4c", 0.3616, 0.25, 0.4288], ["As", "4c", 0.4819, 0.25, 0.8043], ["F", "4c", -0.0016, 0.25, 0.0688], ["F", "4c", 0.0781, 0.25, 0.8174], ["F", "4c", 0.3198, 0.25, 0.3129], ["F", "4c", 0.386, 0.25, 0.9293], ["F", "8d", 0.0799, 0.0454, 0.6326], ["F", "8d", 0.1193, 0.5463, 0.245], ["F", "8d", 0.1868, 0.5627, 0.9854]], "relaxed_in": "r²SCAN", "before_relaxation": {"source": "a guess, made by putting other elements into another crystal's structure, and relaxing or resizing it with learned potentials", "space_group": "Pnma", "cell": {"a": 10.249, "b": 6.13, "c": 11.533}, "sites": [["Sr", "4c", 0.2357, 0.25, 0.113], ["B", "4c", 0.3643, 0.25, 0.4291], ["As", "4c", 0.4833, 0.25, 0.8033], ["F", "4c", 0.0005, 0.25, 0.0726], ["F", "4c", 0.0787, 0.25, 0.8187], ["F", "4c", 0.3187, 0.25, 0.3145], ["F", "4c", 0.3891, 0.25, 0.9294], ["F", "8d", 0.0813, 0.0471, 0.6343], ["F", "8d", 0.1177, 0.5482, 0.2449], ["F", "8d", 0.1815, 0.5646, 0.9869]]}}, "values": {"formation_energy_eV_per_atom": -3.069, "energy_above_hull_meV_per_atom": 0, "cohesive_energy_eV_per_atom": 4.58, "band_gap_eV": 6.42, "gap_is_direct": true, "least_direct_gap_eV": 6.42, "density_g_per_cm3": 3.4, "volume_Å3_per_atom": 13.64, "magnetic_order": "none", "dimensions_of_bonding": 3, "is_polar": false, "nearest_neighbours_Å": {"B–F": 1.39, "As–F": 1.71, "Sr–F": 2.45}, "neighbours": {"Sr": "9 F at 2.45 to 2.63 Å", "B": "4 F (1 at 1.39 and 3 at 1.40 Å)", "As": "6 F (1 at 1.71, 1 at 1.74 and 4 at 1.75 Å) [AsF₆ octahedron]", "F1, F3 and F7": "1 B at 1.39 to 1.40 Å and 1 Sr at 2.45 to 2.47 Å", "F2": "1 As at 1.71 Å", "F4, F5 and F6": "1 As at 1.74 to 1.75 Å and 1 Sr at 2.61 to 2.63 Å"}, "lowest_mixture_of_other_formulas": [{"formula": "Sr(AsF6)2", "space_group": "I-42d", "share_of_atoms": 0.577, "formation_energy_eV_per_atom": -2.724, "structure_is_by_analogy": true}, {"formula": "Sr(BF4)2", "space_group": "Pbca", "share_of_atoms": 0.423, "formation_energy_eV_per_atom": -3.481}], "energy_above_that_mixture_meV_per_atom": -24}, "notes_on_the_results": {"notes": ["Through its 9 F, Sr shares corners with 4 B and 5 As. Through its 4 F, B shares corners with 4 Sr. Through its 6 F, As shares corners with 5 Sr.", "The formation energy is relative to fcc Sr (ferromagnetic in r²SCAN, unlike the real metal; the moments lower that metal by about 8 meV per Sr atom), α-rhombohedral B, black As (not its usual form) and F₂ molecules.", "The relaxed crystal is itself among the listed phases, one built by analogy with a form of BaBAsF₁₀.", "No moments survive from a start with parallel spins.", "The band gap is direct, at Γ."]}, "run_times": {"relaxation_and_ground_state": ["The learned potential PET-MAD, first guess at the structure, which DFT may not use (52 atoms): 27 s on 4 vCPUs (AMD EPYC).", "r²SCAN single point, 2 runs (52 atoms): 18 s (16 k-points, spin-polarised) and 19 s (60 k-points) on 16 vCPUs (AMD EPYC).", "r²SCAN relaxation (52 atoms, 16 k-points, 4 steps): 15 s on 16 vCPUs (AMD EPYC).", "r²SCAN single point with band energies, 2 runs (52 atoms, 16 k-points): 13 s (bands at 4 k-points) and 30 s (bands at 40 k-points) on 16 vCPUs (AMD EPYC).", "Together these used 27 vCPU-minutes."]}}